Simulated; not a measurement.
{"formula": "SrY2RhO6", "space_group": "P2_1/c", "property": "Bader charges", "method": {"name": "r²SCAN, with Bader's analysis of the density", "program": "our DFT code", "known_error": "In our tests on over 100 crystals, our DFT code's and VASP's mean charges of an element differed by 0.01 e in the median, and by about 0.3 e at most, in perchlorates, where our DFT code's match a calculation with all the electrons."}, "notes": ["A Bader charge is not an oxidation state: in a salt it's usually smaller, and in an alloy it also counts how the atoms share the space.", "Our own script averages the atoms' charges, and gives any maximum of the density on a bond between two like atoms of a non-metal or metalloid to those atoms.", "The remaining notes are on the crystal's structure and ground state.", "r²SCAN can choose the wrong magnetic order, or give one to a crystal that really has none."], "caution": "The crystal's structure or ground state is in some doubt; see the notes after the results.", "values": {"mean_charges_e": {"Sr": 1.57, "Y": 2.22, "Rh": 1.63, "O": -1.27}, "mean_basin_volumes_Å3": {"Y": 13.1, "Sr": 16.3, "Rh": 11.1, "O": 13.8}}, "structure": {"cell": {"a": 5.482, "b": 5.976, "c": 9.948, "beta": 123.19}, "sites": [["Y", "4e", 0.2126, 0.0372, 0.7198], ["Sr", "2a", 0, 0, 0], ["Rh", "2d", 0.5, 0, 0.5], ["O", "4e", 0.1644, 0.1539, 0.4762], ["O", "4e", 0.2247, 0.7378, 0.3828], ["O", "4e", 0.4273, 0.124, 0.2866]], "relaxed_in": "r²SCAN", "starting_structure": "a guess, made by putting other elements into a known structure and scaling its cell"}, "ground_state": {"method": "r²SCAN", "program": "our DFT code", "energy_above_hull_meV_per_atom": 139, "magnetic_order": "antiferromagnetic"}, "notes_on_the_results": {"notes": ["The remaining notes are on the crystal's structure and ground state.", "The crystal's relaxation moved far from the starting structure.", "Without a U, the gap in r²SCAN of a compound with moments on an open d shell can be several times too narrow.", "The ground state leaves out spin–orbit coupling, which is strong on Rh, and can change or remove the moments, and with them the order and any gap."]}, "run_times": {"this_property": ["Our DFT code, r²SCAN single point with Bader charges (40 atoms, 80 k-points, spin-polarised): 1.7 min on 16 vCPUs (AMD EPYC)."]}}